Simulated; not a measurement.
{"property": "how strain changes a point defect's energies", "host": "4H-SiC", "formula": "SiC", "defect": "C on a site of Si paired with O on a site of C", "symbol": "C_Si–O_C", "method": "Plane-wave PAW DFT, in a supercell of 400 sites with one k-point at Γ, Gaussian smearing of 0.01 eV and no symmetry, at 0 K and without vibrations, dispersion or spin–orbit coupling. Each charge starts from its own lowest site, structure and spin, which a search of many sites, rebonded shapes and random moves had found in r²SCAN and HSE06, without strain and with an older build. HSE06 relaxed the atoms to 0.005 eV/Å without strain, and to 0.01 at each strain of the series. DD-r²SCAN and r²SCAN each moved the atoms again, without strain. Each method has its own lattice and elastic constants, and its cutoff's middle is 510 eV in HSE06, 570 eV in DD-r²SCAN and 570 eV in r²SCAN. DD-r²SCAN is a dielectric-dependent global hybrid on r²SCAN, whose 15.1% of exact exchange is the inverse of r²SCAN's optical permittivity. G₀W₀ gives only the slope of the host's gap, on r²SCAN's orbitals and lattice and among 6×6×2 k-points. Each relaxed cell was searched for lower electronic states, with an open shell's net spin held. A strained one starts from the unstrained structure and magnetic order, so another form may come lower under strain. Dipoles come from the stress less the perfect supercell's, averaged over the defect's own symmetry. Charged formation energies have Kumagai and Oba's correction, with r²SCAN's static permittivity and its slope in the strain. Their dipoles take the band edge's own slope, in place of the program's estimated offset.", "known_error": "Against measurements, and as a share of their mean size, HSE06 missed the volumes of 12 dopants in Si, Ge, GaAs and diamond by 20% on average, the pressure shifts of 16 levels in Si, Ge, GaAs and InP by 19%, and the traceless dipoles of 6 defects in Si and diamond by 26%, with every clear sign right. Most of those levels' shifts are largely the band's own. No other host was checked, and so no oxide or nitride.", "definitions": "Strain and stress are positive in tension. The conventional cell's a lies along x and its b in the plane of x and y, and tensors are listed as xx, yy, zz, yz, xz and xy. The elastic dipole is minus the formation energy's slope in the strain, with the atoms' chemical potentials fixed. The relaxation volume is that energy's slope in the pressure, where 1 Å³ is 6.24 meV/GPa. It's the crystal's change of volume at a fixed number of sites. An atom's listed neighbours are only its nearest, and may leave out bonds that are over about a tenth longer. A charged defect's values depend on where its electrons go, and have the Fermi level tied to the valence band's top unless they name the conduction band. Where a strain splits either edge, dipoles and slopes take its mean, while the series takes the highest valence state and the lowest conduction one. Under biaxial strain the crystal is a film on the named plane with a free face, and under uniaxial stress a bar along the named direction with free sides, both by linear elasticity. Slopes are for the printed orientation under each equivalent plane or direction. The series takes at each sign the one that lowers the energy most, as if the defect could turn. Each charge is oriented and turned by itself, so the difference of two charges' printed slopes needn't be a level's. The values hold only for the printed form and its copies under the host's symmetry. Any form on an unlike site or along an unlike bond (basal instead of along c, or the reverse) wasn't strained, though it can lie close in energy and have slopes of the other sign.", "notes": [], "host_crystal": {"space_group": "P6_3mc", "a_b_c_Å": {"HSE06": [3.073, 3.073, 10.056], "DD-r²SCAN": [3.069, 3.069, 10.048], "r²SCAN": [3.078, 3.078, 10.077]}, "volume_per_atom_Å3": {"HSE06": 10.28, "DD-r²SCAN": 10.25, "r²SCAN": 10.33}, "bulk_modulus_GPa": {"HSE06": 232, "DD-r²SCAN": 235, "r²SCAN": 227}, "elastic_constants_in_HSE06_GPa": {"C11": 528, "C12": 115, "C13": 57, "C33": 577, "C44": 171, "C66": 207}, "band_gap_eV": {"HSE06": 3.15, "DD-r²SCAN": 3.51, "r²SCAN": 2.61}, "gap_under_pressure_meV_per_GPa": {"HSE06": 2.3, "DD-r²SCAN": 3.0, "r²SCAN": 2.3, "G₀W₀": 4.4}, "dipole_to_add_per_unit_charge_for_the_conduction_band_in_HSE06_eV": [-2.6, -2.6, 6.8, 0.0, 0.0, 0.0]}, "states": [{"charge": 2, "net_spin_μB": 0, "structure_in_HSE06": {"point_group_within_0.1_Å": "m", "in_words": "One O has 3 Si at 1.83 to 1.84 Å, and lies 0.36 Å from a site of C, which in the perfect crystal has 4 neighbours at a mean 1.88 Å. One C has 3 C at 1.51 Å, and lies 0.51 Å from a site of Si, which in the perfect crystal has 4 neighbours at a mean 1.88 Å.", "nearest_atoms_Å": ["C -1.12 -0.65 0.46", "O 1.12 0.65 -0.46", "C -2.07 0.31 -0.21", "C -0.77 -1.95 -0.21", "C -0.77 -0.45 1.93", "Si 2.45 -0.38 0.27", "Si 0.89 2.31 0.27", "Si 0.89 0.52 -2.28"]}, "Bader_charges_and_volumes_in_HSE06": "O -1.71 e and 13.0 Å³; C +0.04 e and 7.7 Å³; the perfect host's C -2.87 e and 16.3 Å³; the perfect host's Si +2.87 e and 4.3 Å³", "elastic_dipole_eV": {"HSE06": [-1.8, -11.1, -24.7, -3.5, -6.0, 8.1], "DD-r²SCAN": [-1.9, -11.4, -24.9, -3.5, -6.1, 8.2], "r²SCAN": [-1.3, -10.4, -23.9, -3.4, -5.9, 7.9]}, "relaxation_volume_Å3": {"HSE06": -8.7, "DD-r²SCAN": -8.7, "r²SCAN": -8.4}, "relaxation_volume_with_the_Fermi_level_at_the_conduction_band_Å3": {"HSE06": -8.0, "DD-r²SCAN": -7.8, "r²SCAN": -7.7}, "slopes_of_the_formation_energy": {"meV_per_%_of_biaxial_strain": {"(0 0 1)": {"HSE06": 80, "DD-r²SCAN": 87, "r²SCAN": 75}}, "meV_per_%_of_strain_under_uniaxial_stress": {"[1 0 0], [1 1 0]": {"HSE06": -24, "DD-r²SCAN": -22, "r²SCAN": -25}, "[0 1 0]": {"HSE06": 144, "DD-r²SCAN": 148, "r²SCAN": 139}}}}, {"charge": 1, "net_spin_μB": 1, "structure_in_HSE06": {"point_group_within_0.04_Å": "m", "in_words": "One O has 3 Si at 1.82 to 1.83 Å, and lies 0.38 Å from a site of C, which in the perfect crystal has 4 neighbours at a mean 1.88 Å. One C has 3 C at 1.56 Å, and lies 0.52 Å from a site of Si, which in the perfect crystal has 4 neighbours at a mean 1.88 Å. The largest moments, in μB, are 0.46 on C.", "nearest_atoms_Å": ["O 0.00 -1.31 -0.47", "C 0.00 1.31 0.47", "C -1.35 1.68 -0.22", "C 1.35 1.68 -0.22", "C 0.00 0.91 1.98", "Si -1.56 -1.92 0.27", "Si 0.00 -1.02 -2.27", "Si 1.56 -1.92 0.27"]}, "Bader_charges_and_volumes_in_HSE06": "O -1.71 e and 13.0 Å³; C -0.06 e and 8.4 Å³", "elastic_dipole_eV": {"HSE06": [-17.1, 3.3, -21.0, 7.4, 0.0, 0.0], "DD-r²SCAN": [-17.3, 3.4, -21.1, 7.5, 0.0, 0.0], "r²SCAN": [-16.5, 3.7, -20.4, 7.3, 0.0, 0.0]}, "relaxation_volume_Å3": {"HSE06": -8.0, "DD-r²SCAN": -8.0, "r²SCAN": -7.9}, "relaxation_volume_with_the_Fermi_level_at_the_conduction_band_Å3": {"HSE06": -7.7, "DD-r²SCAN": -7.5, "r²SCAN": -7.5}, "slopes_of_the_formation_energy": {"meV_per_%_of_biaxial_strain": {"(0 0 1)": {"HSE06": 96, "DD-r²SCAN": 100, "r²SCAN": 92}}, "meV_per_%_of_strain_under_uniaxial_stress": {"[1 0 0]": {"HSE06": 162, "DD-r²SCAN": 164, "r²SCAN": 158}, "[1 1 0], [0 1 0]": {"HSE06": -24, "DD-r²SCAN": -22, "r²SCAN": -24}}}}, {"charge": 0, "net_spin_μB": 0, "structure_in_HSE06": {"point_group_within_0.1_Å": "m", "in_words": "One O has 3 Si at 1.82 to 1.83 Å, and lies 0.37 Å from a site of C, which in the perfect crystal has 4 neighbours at a mean 1.88 Å. One C has 3 C at 1.59 Å, and lies 0.73 Å from a site of Si, which in the perfect crystal has 4 neighbours at a mean 1.88 Å.", "nearest_atoms_Å": ["O 0.00 -1.40 -0.51", "C 0.00 1.40 0.51", "C -1.37 1.58 -0.27", "C 1.37 1.58 -0.27", "C 0.00 0.79 1.97", "Si 0.00 -1.12 -2.30", "Si 1.56 -2.02 0.23", "Si -1.56 -2.02 0.23"]}, "Bader_charges_and_volumes_in_HSE06": "O -1.71 e and 13.2 Å³; C -0.27 e and 8.6 Å³", "elastic_dipole_eV": {"HSE06": [-18.9, 2.9, -17.9, 7.4, 0.0, 0.0], "DD-r²SCAN": [-19.0, 2.8, -17.9, 7.3, 0.0, 0.0], "r²SCAN": [-18.2, 3.3, -17.3, 7.2, 0.0, 0.0]}, "relaxation_volume_Å3": {"HSE06": -7.8, "DD-r²SCAN": -7.8, "r²SCAN": -7.6}, "slopes_of_the_formation_energy": {"meV_per_%_of_biaxial_strain": {"(0 0 1)": {"HSE06": 124, "DD-r²SCAN": 129, "r²SCAN": 119}}, "meV_per_%_of_strain_under_uniaxial_stress": {"[1 0 0]": {"HSE06": 181, "DD-r²SCAN": 182, "r²SCAN": 176}, "[1 1 0], [0 1 0]": {"HSE06": -17, "DD-r²SCAN": -14, "r²SCAN": -17}}}}], "levels": [{"transition": "(+2/+1)", "above_the_valence_band_eV": {"HSE06": 1.32, "DD-r²SCAN": 1.36, "r²SCAN": 0.91}, "growth_of_its_distance_from_the_valence_band_meV_per_GPa": {"HSE06": 4, "DD-r²SCAN": 5, "r²SCAN": 4}, "growth_of_its_distance_from_the_conduction_band_meV_per_GPa": {"HSE06": -2, "DD-r²SCAN": -2, "r²SCAN": -1}}, {"transition": "(+1/0)", "above_the_valence_band_eV": {"HSE06": 2.47, "DD-r²SCAN": 2.71, "r²SCAN": 2.09}, "growth_of_its_distance_from_the_valence_band_meV_per_GPa": {"HSE06": 1, "DD-r²SCAN": 1, "r²SCAN": 1}, "growth_of_its_distance_from_the_conduction_band_meV_per_GPa": {"HSE06": 1, "DD-r²SCAN": 2, "r²SCAN": 1}}], "agreement_of_the_methods": "Each of the defect's volumes and slopes has 3 methods. Of the 15 that aren't close to zero, they agree on every sign, and their range is a median 6% of the largest size. They agree on the order of the charges' volumes.", "series_in_HSE06": {"hydrostatic_pressure": {"volume_change_%": [-1.5, 0.0, 1.5], "pressure_GPa": [3.6, 0.0, -3.38], "band_gap_eV": [3.153, 3.146, 3.138], "charge_+2": {"change_in_formation_energy_meV": [-191, 0, 184], "the_same_at_the_conduction_band_meV": [-178, 0, 168], "mean_distance_from_O_to_its_3_nearest_Si_Å": [1.826, 1.835, 1.843], "mean_distance_from_C_to_its_3_nearest_C_Å": [1.507, 1.513, 1.518]}, "charge_+1": {"change_in_formation_energy_meV": [-178, 0, 170], "the_same_at_the_conduction_band_meV": [-171, 0, 162], "mean_distance_from_O_to_its_3_nearest_Si_Å": [1.819, 1.827, 1.836], "mean_distance_from_C_to_its_3_nearest_C_Å": [1.554, 1.561, 1.568]}, "charge_0": {"change_in_formation_energy_meV": [-174, 0, 165], "mean_distance_from_O_to_its_3_nearest_Si_Å": [1.819, 1.827, 1.836], "mean_distance_from_C_to_its_3_nearest_C_Å": [1.581, 1.589, 1.597]}, "(+2/+1)_above_the_valence_band_eV": [1.329, 1.316, 1.302], "(+1/0)_above_the_valence_band_eV": [2.473, 2.47, 2.465]}, "biaxial_strain_on_(0 0 1)": {"strain_%": [-2.0, -1.0, 0.0, 1.0, 2.0], "stress_GPa": [-13.7, -6.58, 0.0, 6.06, 11.62], "volume_change_per_unit_strain": 1.8, "band_gap_eV": [2.986, 3.073, 3.146, 3.145, 3.042], "rise_of_the_valence_top_beyond_its_mean_slope_meV": [13, 3, 0, 64, 161], "charge_+2": {"change_in_formation_energy_meV": [-183, -85, 0, 192, 425], "the_same_at_the_conduction_band_meV": [-503, -231, 0, 189, 217], "mean_distance_from_O_to_its_3_nearest_Si_Å": [1.819, 1.827, 1.835, 1.843, 1.851], "mean_distance_from_C_to_its_3_nearest_C_Å": [1.501, 1.507, 1.513, 1.518, 1.524]}, "charge_+1": {"change_in_formation_energy_meV": [-226, -104, 0, 147, 305], "the_same_at_the_conduction_band_meV": [-386, -177, 0, 146, 201], "mean_distance_from_O_to_its_3_nearest_Si_Å": [1.811, 1.819, 1.827, 1.835, 1.844], "mean_distance_from_C_to_its_3_nearest_C_Å": [1.546, 1.554, 1.561, 1.568, 1.575]}, "charge_0": {"change_in_formation_energy_meV": [-310, -139, 0, 109, 190], "mean_distance_from_O_to_its_3_nearest_Si_Å": [1.81, 1.819, 1.827, 1.836, 1.844], "mean_distance_from_C_to_its_3_nearest_C_Å": [1.575, 1.582, 1.589, 1.596, 1.602]}, "(+2/+1)_above_the_valence_band_eV": [1.273, 1.297, 1.316, 1.271, 1.196], "(+1/0)_above_the_valence_band_eV": [2.386, 2.435, 2.47, 2.432, 2.355]}, "uniaxial_stress_along_[1 0 0]_unless_another_is_named": {"strain_%": [-1.0, 0.0, 1.0], "stress_GPa": [-5.12, 0.0, 4.87], "volume_change_per_unit_strain": 0.71, "band_gap_eV": [3.04, 3.146, 3.069], "rise_of_the_valence_top_beyond_its_mean_slope_meV": [55, 0, 50], "charge_+2": {"direction": ["[0 1 0]", null, "[1 0 0]"], "change_in_formation_energy_meV": [-38, 0, 68], "the_same_at_the_conduction_band_meV": [-250, 0, -86], "mean_distance_from_O_to_its_3_nearest_Si_Å": [1.828, 1.835, 1.836], "mean_distance_from_C_to_its_3_nearest_C_Å": [1.509, 1.513, 1.514]}, "charge_+1": {"direction": ["[1 0 0]", null, "[1 1 0]"], "change_in_formation_energy_meV": [-110, 0, 20], "the_same_at_the_conduction_band_meV": [-216, 0, -57], "mean_distance_from_O_to_its_3_nearest_Si_Å": [1.82, 1.827, 1.829], "mean_distance_from_C_to_its_3_nearest_C_Å": [1.556, 1.561, 1.562]}, "charge_0": {"direction": ["[1 0 0]", null, "[1 1 0]"], "change_in_formation_energy_meV": [-186, 0, -24], "mean_distance_from_O_to_its_3_nearest_Si_Å": [1.821, 1.827, 1.829], "mean_distance_from_C_to_its_3_nearest_C_Å": [1.583, 1.589, 1.59]}, "(+2/+1)_above_the_valence_band_eV": [1.243, 1.316, 1.268], "(+1/0)_above_the_valence_band_eV": [2.395, 2.47, 2.425]}}, "run_times": ["HSE06 relaxation and search for lower states of the perfect supercell, in the DFT code (400 atoms): 40 s on one H200.", "HSE06 relaxation and search for lower states, in the DFT code, 3 runs (400 atoms): 44 to 60 s each on one H100.", "HSE06 relaxations and searches for lower states under strain of the perfect supercell, in the DFT code, 3 runs (400 atoms): 72 to 78 s each on one H200.", "HSE06 relaxations and searches for lower states under strain of the perfect supercell, in the DFT code, 2 runs (400 atoms): 73 to 140 s each on one H100.", "HSE06 relaxations and searches for lower states under strain, in the DFT code, 3 runs (400 atoms): 271 to 296 s each on one H100.", "DD-r²SCAN relaxation and search for lower states of the perfect supercell, in the DFT code (400 atoms): 55 s on one H200.", "DD-r²SCAN relaxation and search for lower states, in the DFT code, 3 runs (400 atoms): 53 to 79 s each on one H100.", "r²SCAN relaxation and search for lower states of the perfect supercell, in the DFT code (400 atoms): 135 s on 16 vCPUs (AMD EPYC).", "r²SCAN relaxation and search for lower states, in the DFT code, 3 runs (400 atoms): 296 to 441 s each on 16 vCPUs (Intel Xeon)."]}